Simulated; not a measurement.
{"formula": "La6MgSn2S14", "space_group": "P3", "property": "orbital make-up of the electronic states", "method": {"name": "r²SCAN, with Löwdin's projections of the states", "program": "our DFT code", "known_error": "In our tests on 61 crystals, our DFT code and VASP agreed within 0.05 eV on a centre and 1 point on a share nine times in ten, but another choice of orbitals often changes a share by 10 to 60% of itself, and typically moves a centre by 0.1 eV, or by 0.3 for an early metal's d and 0.7 for a metal's p."}, "notes": ["Our DFT code projects the states on free atoms' orbitals, made orthogonal by Löwdin's method, and our own script averages over energy, so counts and shares are approximate.", "A shell's centre is the mean energy of the middle 80% of its filled states, over all its element's atoms, and its marks are the means around their 10% and 90% points. Its count includes its share of the bonds, so a formally empty shell has one too.", "Energies are from the valence-band top, and states are counted down to −12 eV, or −17 for La 5d, Sn 5s, Sn 5p and S 3p. A shell may have gaps between its marks, so its centre is a mean and needn't be a level. Weight in a distant band can pull a mark far out, and the centre too.", "The shares of the highest filled and the lowest empty state are means over any states that are degenerate with them. Those within 0.3 eV can differ, since a flatter band nearby can outweigh that state.", "The rest of the states lies in shells that aren't named, such as most elements' outer s, or in no orbital, as between the atoms. Most metals' empty p shells aren't projected on, so their neighbours' counts and shares take in part of that weight.", "The d shell of La is wide enough to take in part of the neighbours' states, so its weight in the filled states can be too high.", "The f shell of La is empty in the free atom, so its count is mixed in from other states, and its weight in the filled states depends much on the projection.", "r²SCAN puts the empty f levels of La too low, so their share of the lowest empty states can be too high.", "These states are calculated without spin–orbit coupling, which would split Sn 5p.", "The remaining notes are on the crystal's structure and ground state.", "The gap in r²SCAN is typically 20 to 30% too narrow, by our tests."], "structure": {"cell": {"a": 10.38, "c": 6.04}, "sites": [["La", "3d", 0.1323, 0.3577, 0], ["La", "3d", 0.356, 0.2226, 0.4949], ["Mg", "1a", 0, 0, 0.7741], ["Sn", "1b", "1/3", "2/3", 0.4249], ["Sn", "1c", "2/3", "1/3", 0.9164], ["S", "1b", "1/3", "2/3", 0.8137], ["S", "1c", "2/3", "1/3", 0.3061], ["S", "3d", 0.0928, 0.5782, 0.2589], ["S", "3d", 0.0944, 0.2452, 0.5405], ["S", "3d", 0.2456, 0.1537, 0.0111], ["S", "3d", 0.5164, 0.0923, 0.7523]], "relaxed_in": "r²SCAN", "starting_structure": "a guess, made by putting other elements into another crystal's structure, and relaxing or resizing it with learned potentials"}, "values": {"filled_shells": {"La 5d": {"electrons_per_atom": 1.7, "centre_eV": null, "lower_mark_eV": null, "upper_mark_eV": -1.0}, "La 4f": {"electrons_per_atom": 0.2, "centre_eV": -1.37, "lower_mark_eV": -4.4, "upper_mark_eV": -0.4}, "Sn 5s": {"electrons_per_atom": 1.1, "centre_eV": -8.33, "lower_mark_eV": -13.0, "upper_mark_eV": -5.4}, "Sn 5p": {"electrons_per_atom": 2.0, "centre_eV": null, "lower_mark_eV": null, "upper_mark_eV": -2.1}, "S 3p": {"electrons_per_atom": 4.7, "centre_eV": -1.9, "lower_mark_eV": -4.0, "upper_mark_eV": -0.6}}, "shares_within_0.3_eV_of_the_valence_band_top_percent": {"S 3p": 91, "La 5d": 3, "La 4f": 3, "the rest": 3}, "shares_within_0.3_eV_of_the_conduction_band_bottom_percent": {"La 5d": 29, "S 3p": 24, "Sn 5s": 21, "La 4f": 16, "Sn 5p": 1, "the rest": 9}, "shares_of_the_highest_filled_state_percent": {"S 3p": 94, "La 5d": 2, "La 4f": 2, "the rest": 2}, "shares_of_the_lowest_empty_state_percent": {"S 3p": 29, "Sn 5s": 29, "La 4f": 16, "La 5d": 13, "Sn 5p": 2, "the rest": 11}}, "ground_state": {"method": "r²SCAN", "program": "our DFT code", "energy_above_hull_meV_per_atom": 0, "magnetic_order": "none"}, "notes_on_the_results": {"notes": ["Part of La 5d lies far down, among the s bands, which pull its lower mark down to −11.5 eV, and can pull its centre too, which comes out at −3.29 eV, so neither is given as a value.", "Part of Sn 5p lies far down, among the s bands, which pull its lower mark down to −12.3 eV, and can pull its centre too, which comes out at −5.83 eV, so neither is given as a value."]}, "run_times": {"this_property": ["Our DFT code, r²SCAN single point with density of states (23 atoms, 36 k-points, 441-point k-mesh for the density of states): 1.7 min on 16 vCPUs (AMD EPYC)."]}}